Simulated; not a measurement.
{"title": "Electromigration barriers: the Ru interstitial in Ru2Si", "crystal": {"formula": "Ru2Si", "structure": "space group Pnma", "space group": "Pnma (62)", "r²SCAN conventional cell's edges in Å, and its angles": [5.265, 4.005, 7.392, 90.0, 90.0, 90.0]}, "method": "Plane-wave PAW DFT in our DFT code, in a periodic cell of 96 sites, at the perfect crystal's lattice at 0 K, with no spin–orbit coupling or zero-point energy. The learned potential PET-MAD proposed the starting structures, and gives none of the values. Structures and vibrations are r²SCAN's, without spin, with 0.25 eV of Gaussian smearing and k-points about 0.24 Å⁻¹ apart. Energies are single points on an interpolated mesh that is three times as fine, extrapolated from 0.15 eV of smearing to none, each with a search for lower electronic and magnetic states at 0.39 Å⁻¹. PBEsol and RPBE take those structures, scaled to their own volumes of the crystal. The smooth cutoff's middle is 450 eV in r²SCAN and 360 eV in the others. Each energy is corrected to zero pressure, by r²SCAN's stress and bulk modulus. The vibrations of the saddle of hop 4 were run separately, in 19 minutes on an H100, and aren't among its listed runs.", "lab_check": "This method missed its lab check. The main method differed from the measured values of 12 energies of vacancies' formation and migration by 12% on average; 5 elements' activation energies of self-diffusion by 3% on average; 5 elements' diffusion coefficients at high temperatures by a factor of 6.9 on average (all too low); 7 tracers' activation energies in compounds by 27% on average (5 too high); and 4 tracers' diffusion coefficients in compounds by a factor of 110 on average (all too low). Those are in Al, Co, Cu, Mo, MoSi2, Ni2Si, Ni3Al, NiAl, TiAl and W, and we found no firm value for Ru, Rh or Ir. Only the compounds' tracers were outside our limits. Compounds were taken as exactly stoichiometric, though a slight excess of one element can move their energies by more than these misses.", "our_tests": "In r²SCAN, in five or six crystals of high symmetry, cells of over twice the size moved 24 single defects' formation energies by 2% on average (0.13 eV at most), and 10 vacancies' barriers by 2% (0.08 eV). One of those cells' 9 searches for an interstitial missed its lowest form, by 0.2 eV. Denser k-points moved such energies by under 1% on average, and prefactors by up to threefold. A second search, on another potential, repeated 20 of 20 defects' barriers, and VASP's single points differed on 13 by under 1% on average (0.04 eV at most). A search can still miss a lower form or route. ", "about": "As this defect travels it carries 1 Ru atom with it. A migration barrier is the highest saddle of the lowest route found on which the defect advances without end, over the lowest form that has the same atoms, which needn't lie on that route. How much it carries depends on its number too, so the activation energy adds its formation energy, with atoms taken from or given to the bulk. That is an effective energy at 300 °C, with the chemical potentials that the bulk's single defects set at the exact composition. Rates are from classical harmonic transition-state theory, with the forms in equilibrium with each other, and are poor for barriers under about 0.15 eV. All methods use r²SCAN's vibrations of all the free atoms, in which any mode under 1.0 THz counts as that, but for a saddle's unstable one. Diffusion is that of a walk on the listed hops. A hop with no prefactor of its own takes that of r²SCAN's limiting one, and a form with no vibrations of its own takes the entropy of r²SCAN's lowest. The walk's count of parallel paths can be threefold off. The temperatures stand for a working chip, an accelerated test and the hottest step in making its wiring, at zero pressure. The current's force isn't calculated here. Lengths are in Å, volumes in Å³, charges in e and moments in μB. Bader charges are rough, and are left out where the program found their basins unstable. In r²SCAN the Ru interstitial rests at 0 K as Ru on Si's site and Si interstitial, which is 0.60 eV lower, and its barrier counts from there.", "search": {"about": "The potential tried the extra atom's hops, alone and in exchange with a neighbour. The defect could have at most two further misplaced atoms or empty sites, within about 5 Å. It sought no saddle over 7 eV. r²SCAN screened the likely hops by single points, and refined the lowest routes by climbing-image elastic bands.", "on the potential": {"forms": 12, "elastic bands": 915}, "in r²SCAN": {"single points": 25, "relaxations": 6, "elastic bands": 6}}, "effective formation energy of its lowest form, eV": {"r²SCAN": 3.54, "PBEsol": 3.64, "RPBE": 3.3, "spread": "0.34 eV, or 10% of their mean size"}, "binding energy of form 1 against its parts far apart (Ru on Si's site and Si interstitial), in eV, positive if bound": {"r²SCAN": 0.48, "PBEsol": 0.53, "RPBE": 0.51}, "supercell": [[0.0, -8.0107, 7.3918], [0.0, 8.0107, 7.3918], [-10.5297, 0.0, 7.3918]], "perfect crystal, in r²SCAN": {"Si": {"mean Bader charge": 0.75, "mean Bader volume": 9.7}, "Ru": {"mean Bader charge": -0.37, "mean Bader volume": 14.6}}, "forms, with energies over each method's lowest": [{"form": 1, "energy, eV": {"r²SCAN": 0.0, "PBEsol": 0.0, "RPBE": 0.0}, "in r²SCAN": {"parts": [{"part": "Ru on Si's site", "neighbours": {"Si": "1 at 2.44", "Ru": "1 at 2.46, 2 at 2.53, 2 at 2.56, 2 at 2.66, 2 at 2.69, 1 at 2.83"}, "Bader charge": 0.01, "Bader volume": 13.0}, {"part": "Si interstitial", "neighbours": {"Ru": "1 at 2.17, 1 at 2.21, 2 at 2.38, 1 at 2.44, 1 at 2.52, 1 at 2.66", "Si": "1 at 2.68, 1 at 2.69"}, "Bader charge": 1.33, "Bader volume": 7.6}], "dumbbell": "Si and Ru share Ru's site, 2.17 Å apart along about ⟨001⟩.", "the parts' distances from each other, from an antisite's lattice site": [2.41], "other atoms far off any site, with that distance": [["Ru", 1.15], ["Si", 0.65]], "structure": {"elements, in order": "Si32Ru65", "positions": [[-4.2783, -0.9104, 11.798], [-3.6007, -3.004, 7.942], [-1.444, -0.9363, 14.0647], [-1.0721, 1.0438, 10.3273], [-4.1914, 2.9965, 11.8321], [-3.7029, 1.0208, 8.1157], [-1.5478, -5.0101, 6.6366], [-1.0746, 0.9637, 2.9389], [-4.279, -5.0979, 11.7996], [-3.7023, 0.9808, 15.5074], [-1.4401, 2.936, 6.6746], [-1.0457, 5.0071, 10.4374], [-4.192, -0.9941, 4.44], [-4.2024, 5.0063, 8.5066], [-1.547, -0.9984, 6.6363], [-6.4039, 5.0067, 10.4066], [-9.5449, -1.0481, 19.2002], [-8.9598, -3.0037, 15.4873], [-6.7967, -1.013, 6.6772], [-6.349, 1.0185, 10.3963], [-9.5448, 3.0518, 11.8081], [-8.9656, 0.989, 8.1243], [-6.7958, 3.0157, 14.0684], [-6.3492, 0.9834, 17.7878], [-9.4578, -4.9937, 11.808], [-8.9641, 1.0136, 15.5154], [-6.9084, -5.0201, 14.0535], [-6.3785, -3.0042, 10.3947], [-9.4579, -1.0136, 11.8078], [-8.6118, 5.0068, 15.4401], [-6.9074, -0.9886, 14.053], [-2.6419, -2.9957, 12.1824], [-5.1867, -0.9094, 9.5131], [-0.1869, 5.0076, 5.3633], [-2.4886, -1.0807, 8.9794], [-2.5893, -3.0076, 14.3554], [-3.8513, -3.006, 10.3278], [-1.7526, -0.8791, 11.5532], [-0.8469, -3.004, 7.8105], [-4.4684, -1.0009, 14.3041], [-5.2152, 3.0218, 9.5549], [-0.0763, 0.987, 12.6584], [-2.5475, 3.0486, 8.9262], [-2.7236, 0.9964, 13.234], [-3.5076, 1.0335, 10.5613], [-1.7411, 2.9954, 11.5617], [-0.8767, 0.9752, 7.8773], [-4.3596, 2.9864, 14.3107], [-5.1866, -5.1006, 9.5128], [-0.0769, 1.0183, 5.2657], [-2.4888, -4.9277, 8.9794], [-2.7241, 1.0054, 5.8423], [-3.5082, -7.0423, 10.5612], [-1.7579, 2.8887, 4.1657], [-0.8784, -6.9849, 7.8778], [-4.4705, 3.0023, 6.9133], [-5.215, -1.0195, 16.9458], [-0.0466, -3.0039, 5.2367], [-2.5478, 6.9617, 8.9253], [-2.6719, -3.0039, 5.7932], [-3.4707, 5.0066, 10.6817], [-1.7416, -0.992, 4.1701], [-0.4738, 5.0072, 8.1506], [-4.3605, -0.9842, 6.9187], [-10.4334, -0.9352, 16.8824], [-5.3429, 5.0066, 12.6607], [-7.8432, -0.9515, 16.3704], [-7.9536, 5.0072, 13.181], [-8.8757, -3.0039, 17.9837], [-7.0756, 6.9967, 11.5877], [-6.3943, -3.004, 15.2972], [-9.576, 6.9946, 14.3026], [-10.4343, -5.073, 16.8832], [-5.361, 1.0366, 12.6728], [-7.8439, 2.9547, 8.979], [-7.9803, 1.0149, 13.2192], [-8.775, 1.0169, 10.6498], [-7.0756, 3.0167, 11.5883], [-6.1471, 1.0283, 7.879], [-9.5738, 3.0195, 14.3023], [-10.4019, 2.9333, 16.9168], [-5.3616, 0.9652, 5.2814], [-7.7736, 2.9445, 16.3778], [-7.9806, -7.0234, 13.2199], [-8.7755, 0.9862, 18.0419], [-7.0007, -5.0046, 11.5842], [-6.1466, 0.9737, 15.2695], [-9.6241, -5.0171, 14.2734], [-10.4036, -0.9283, 9.5262], [-5.2467, -3.0043, 12.7052], [-7.7747, -0.9422, 8.9859], [-7.9737, -3.0045, 13.1386], [-8.8059, -3.0037, 10.5035], [-7.0011, -1.0039, 11.5843], [-6.0895, -3.0041, 7.9219], [-9.6233, -0.9908, 14.2721], [-1.1549, -3.0035, 10.2477]]}}}, {"form": 2, "energy, eV": {"r²SCAN": 0.6, "PBEsol": 0.91, "RPBE": 0.66}, "in r²SCAN": {"parts": [{"part": "Ru interstitial", "neighbours": {"Si": "1 at 2.25, 1 at 2.56, 1 at 2.59", "Ru": "1 at 2.32, 1 at 2.35, 1 at 2.47, 1 at 2.83"}}], "dumbbell": "Ru and Ru share Ru's site, 2.32 Å apart.", "other atoms far off any site, with that distance": [["Ru", 1.02], ["Ru", 0.8]]}}, {"form": 3, "energy, eV": {"r²SCAN": 0.72, "PBEsol": 0.82, "RPBE": 0.69}, "in r²SCAN": {"parts": [{"part": "Ru interstitial", "neighbours": {"Si": "1 at 2.19, 1 at 2.43, 1 at 2.63", "Ru": "1 at 2.27, 1 at 2.36, 1 at 2.47"}}], "dumbbell": "Ru and Ru share Ru's site, 2.27 Å apart along about ⟨010⟩.", "other atoms far off any site, with that distance": [["Ru", 1.15]]}}, {"form": 4, "energy, eV": {"r²SCAN": 0.86, "PBEsol": 0.94, "RPBE": 0.84}, "in r²SCAN": {"parts": [{"part": "Ru interstitial", "neighbours": {"Ru": "1 at 2.30, 1 at 2.33, 2 at 2.43, 1 at 2.66, 1 at 2.74", "Si": "1 at 2.52, 2 at 2.58"}}], "dumbbell": "Ru and Ru share Ru's site, 2.30 Å apart along about ⟨001⟩.", "other atoms far off any site, with that distance": [["Ru", 1.12], ["Ru", 0.78], ["Si", 0.63]]}}, {"form": 5, "energy, eV": {"r²SCAN": 0.9, "PBEsol": 0.92, "RPBE": 0.85}, "in r²SCAN": {"parts": [{"part": "Ru interstitial", "neighbours": {"Si": "1 at 2.19, 2 at 2.51", "Ru": "1 at 2.26, 1 at 2.30, 2 at 2.54"}}], "dumbbell": "Ru and Si share Si's site, 2.19 Å apart.", "other atoms far off any site, with that distance": [["Si", 0.91], ["Ru", 0.74]]}}], "hops, with energies likewise": [{"hop": 1, "from form": 4, "to form": 5, "moves": ["Ru goes 0.86 Å along about ⟨001⟩, from off the sites to Ru's site", "Ru goes 0.86 Å", "Ru goes 0.63 Å"], "saddle, eV": {"r²SCAN": 1.03, "PBEsol": 1.1, "RPBE": 0.99}, "r²SCAN Vineyard prefactor from form 1, THz": 19.0}, {"hop": 2, "from form": 2, "to form": 4, "moves": ["Ru goes 1.18 Å along about ⟨010⟩", "Ru goes 0.89 Å, from off the sites to Ru's site"], "saddle, eV": {"r²SCAN": 0.99, "PBEsol": 1.19, "RPBE": 0.99}, "r²SCAN Vineyard prefactor from form 1, THz": 9.7}, {"hop": 3, "from form": 5, "to form": 2, "moves": ["Ru goes 0.91 Å, from Ru's site to off the sites", "Ru goes 0.77 Å", "Ru goes 0.74 Å"], "saddle, eV": {"r²SCAN": 1.02, "PBEsol": 1.17, "RPBE": 0.98}, "r²SCAN Vineyard prefactor from form 1, THz": 4.6}, {"hop": 4, "from form": 3, "to form": 2, "moves": ["Ru goes 1.3 Å along about ⟨001⟩", "Ru goes 1.1 Å, from off the sites to Ru's site", "Ru goes 0.92 Å, from Ru's site to off the sites"], "saddle, eV": {"r²SCAN": 1.19, "PBEsol": 1.32, "RPBE": 1.13}, "r²SCAN Vineyard prefactor from form 1, THz": 3.4}, {"hop": 5, "from form": 2, "to form": 3, "moves": ["Ru goes 1.15 Å, from off the sites to Ru's site", "Ru goes 1.12 Å along about ⟨11-1⟩", "Ru goes 0.85 Å, from Ru's site to off the sites", "Ru goes 0.81 Å"], "saddle, eV": {"r²SCAN": 1.23, "PBEsol": 1.43, "RPBE": 1.18}, "r²SCAN Vineyard prefactor from form 1, THz": 16.0}], "directions": {"along a": {"the hops in one period of r²SCAN's route, each in some orientation and sense": [5, 4, 5, 4], "limiting hop": {"r²SCAN": 5, "PBEsol": 5, "RPBE": 5}, "migration barrier, eV": {"r²SCAN": 1.23, "PBEsol": 1.43, "RPBE": 1.18, "spread": "0.25 eV, or 19% of their mean size"}, "form 1 isn't on this route, whose barrier from its own lowest form is, in eV": {"r²SCAN": 0.63, "PBEsol": 0.61, "RPBE": 0.52}, "each method's limiting saddle over the plain Ru interstitial, eV": {"r²SCAN": 0.63, "PBEsol": 0.52, "RPBE": 0.52}, "activation energy, with its formation, eV": {"r²SCAN": 4.78, "PBEsol": 5.07, "RPBE": 4.48, "spread": "0.58 eV, or 12% of their mean size"}, "r²SCAN migration volume": 2.7, "rates": {"r²SCAN unstable mode, i THz": 1.8, "r²SCAN Vineyard prefactor from form 1, in the fixed cell, THz": 16.0, "prefactor with thermal expansion, as used, THz": 63.0, "log10 of the passages over one such saddle each way, per second, over the number of defects in the lowest form": {"100 °C": {"r²SCAN": -2.9, "PBEsol": -5.5, "RPBE": -2.2, "spread": 3.3}, "300 °C": {"r²SCAN": 3.0, "PBEsol": 1.2, "RPBE": 3.4, "spread": 2.2}, "400 °C": {"r²SCAN": 4.6, "PBEsol": 3.1, "RPBE": 4.9, "spread": 1.8}}}, "log10 of the defect's own diffusion coefficient at 300 °C, in cm²/s": {"r²SCAN": -12.3, "PBEsol": -13.8, "RPBE": -11.9}, "limiting saddle, in r²SCAN": {"moving atoms": [{"element": "Ru", "off the straight line": 0.16, "neighbours": {"Si": "1 at 2.28, 1 at 2.49, 1 at 2.56", "Ru": "1 at 2.34, 1 at 2.49, 1 at 2.57, 1 at 2.75, 1 at 2.91, 1 at 2.94, 1 at 2.96"}, "Bader charge": -0.39, "Bader volume": 14.6}, {"element": "Ru", "off the straight line": 0.01, "neighbours": {"Si": "1 at 2.21, 1 at 2.44, 1 at 2.49", "Ru": "1 at 2.30, 1 at 2.34, 1 at 2.66, 1 at 2.70, 2 at 2.83"}, "Bader charge": -0.62, "Bader volume": 14.5}, {"element": "Ru", "off the straight line": 0.02, "neighbours": {"Si": "1 at 2.24, 1 at 2.44, 1 at 2.73", "Ru": "1 at 2.30, 1 at 2.40, 1 at 2.48, 1 at 2.77, 1 at 2.81, 1 at 2.86"}, "Bader charge": -0.52, "Bader volume": 14.4}, {"element": "Ru", "off the straight line": 0.12, "neighbours": {"Si": "1 at 2.33, 1 at 2.39, 1 at 2.53, 1 at 2.88", "Ru": "1 at 2.49, 1 at 2.64, 1 at 2.69, 2 at 2.78, 2 at 2.81"}, "Bader charge": -0.44, "Bader volume": 14.8}], "structure": {"elements, in order": "Si32Ru65", "positions": [[-1.0475, -3.0338, 10.3663], [-4.2026, -1.0257, 11.7612], [-3.7557, -3.0251, 8.1738], [-1.7327, -0.9892, 14.0878], [-0.9921, 1.0092, 10.4634], [-4.1972, 2.9711, 11.7854], [-3.6931, 1.0022, 8.124], [-1.544, -4.996, 6.6665], [-1.2582, 1.0322, 2.8463], [-4.1635, -5.0056, 11.8268], [-3.6059, 0.9869, 15.5084], [-2.0511, 3.0651, 6.8035], [-1.0711, 5.0059, 10.3839], [-4.3546, -0.9937, 4.3925], [-3.7336, 5.0118, 8.1433], [-1.5419, -0.9989, 6.6553], [-6.3704, 4.9866, 10.3415], [-9.5986, -0.8822, 19.1584], [-8.9777, -2.9545, 15.5828], [-6.4589, -0.7792, 6.7422], [-6.1612, 0.9929, 10.3992], [-9.4646, 2.9029, 11.6344], [-8.9503, 1.0506, 8.1207], [-6.3829, 2.7546, 14.0536], [-6.296, 1.0895, 17.7339], [-9.4989, -4.9994, 11.7642], [-9.0893, 1.0309, 15.526], [-6.9433, -5.0082, 14.0505], [-6.3089, -3.0189, 10.3132], [-9.2556, -1.1222, 11.8281], [-9.1501, 4.9701, 15.6234], [-6.8301, -1.0124, 14.0361], [-5.1589, -1.0646, 9.4517], [-0.1041, 5.0197, 5.3046], [-2.5326, -1.1225, 8.9873], [-2.7608, -2.959, 13.1937], [-3.4852, -3.0351, 10.631], [-1.7172, -1.0133, 11.5784], [-0.8622, -3.0228, 7.8588], [-4.365, -1.0081, 14.2713], [-5.1768, 3.0554, 9.5335], [-0.0831, 1.058, 12.6946], [-2.6147, 3.0577, 9.0628], [-2.697, 0.9889, 13.188], [-3.4764, 0.9622, 10.5645], [-1.7463, 3.01, 11.5771], [-1.0924, 0.9496, 8.097], [-4.1567, 2.9946, 14.2849], [-5.171, -4.9517, 9.4991], [-0.067, 0.7303, 4.8928], [-2.5229, -4.9876, 9.0332], [-2.7072, 0.9875, 5.824], [-3.6144, -7.004, 10.5963], [-1.6359, 2.9919, 4.2948], [-0.9131, -6.9625, 7.8795], [-4.443, 3.0063, 6.9109], [-5.1709, -1.0751, 16.8715], [-0.085, -2.997, 5.2512], [-2.5693, 7.006, 8.9913], [-2.7153, -2.9911, 5.8329], [-3.52, 5.0155, 10.6598], [-1.9175, -1.0208, 4.1963], [-0.9751, 5.005, 7.8982], [-4.2074, -1.0141, 6.8738], [-10.4477, -1.0385, 16.8937], [-5.3902, 4.9767, 12.6455], [-7.8157, -0.9795, 16.3285], [-8.1045, 5.9657, 13.3064], [-8.7698, -2.9619, 18.1258], [-6.9519, 7.098, 11.4211], [-6.1528, -3.0076, 15.2399], [-9.9031, 7.0965, 14.4306], [-10.4248, -4.9926, 16.869], [-5.3057, 0.9851, 12.6675], [-7.8077, 3.0917, 9.0019], [-7.9976, 0.9522, 13.2223], [-8.5989, 0.9468, 10.4924], [-6.9733, 2.9514, 11.547], [-6.1604, 1.1189, 7.9747], [-8.3365, 3.7153, 13.7], [-10.451, 3.0311, 16.8374], [-5.3515, 1.0131, 5.3035], [-7.7939, 2.9706, 16.242], [-7.9892, -7.0811, 13.2198], [-8.7726, 1.0314, 17.9672], [-7.0354, -5.0092, 11.5959], [-6.0508, 0.889, 15.3265], [-9.6013, -4.9714, 14.2837], [-10.4714, -0.9718, 9.629], [-5.3602, -3.0113, 12.6451], [-7.8172, -1.0878, 8.8602], [-7.9968, -2.963, 13.2199], [-8.7208, -3.0486, 10.5801], [-6.917, -0.9995, 11.5258], [-6.1648, -3.0468, 7.7567], [-9.6863, -0.9742, 14.2812], [0.1611, 2.5761, 6.545]]}}}, "along b": {"the hops in one period of r²SCAN's route, each in some orientation and sense": [3, 2, 2, 3], "limiting hop": {"r²SCAN": 3, "PBEsol": 2, "RPBE": 2}, "migration barrier, eV": {"r²SCAN": 1.02, "PBEsol": 1.19, "RPBE": 0.99, "spread": "0.20 eV, or 19% of their mean size"}, "form 1 isn't on this route, whose barrier from its own lowest form is, in eV": {"r²SCAN": 0.42, "PBEsol": 0.28, "RPBE": 0.33}, "activation energy, with its formation, eV": {"r²SCAN": 4.56, "PBEsol": 4.82, "RPBE": 4.29, "spread": "0.53 eV, or 12% of their mean size"}, "r²SCAN migration volume": 2.0, "rates": {"r²SCAN unstable mode, i THz": 1.4, "r²SCAN Vineyard prefactor from form 1, in the fixed cell, THz": 4.6, "prefactor with thermal expansion, as used, THz": 13.0, "prefactor in a method with another limiting hop or lowest form, from r²SCAN's vibrations of those, with thermal expansion, as used, THz": {"PBEsol": 33.0, "RPBE": 33.0}, "log10 of the passages over one such saddle each way, per second, over the number of defects in the lowest form": {"100 °C": {"r²SCAN": -0.7, "PBEsol": -2.5, "RPBE": 0.2, "spread": 2.7}, "300 °C": {"r²SCAN": 4.1, "PBEsol": 3.1, "RPBE": 4.8, "spread": 1.7}, "400 °C": {"r²SCAN": 5.5, "PBEsol": 4.6, "RPBE": 6.1, "spread": 1.5}}}, "log10 of the defect's own diffusion coefficient at 300 °C, in cm²/s": {"r²SCAN": -10.9, "PBEsol": -12.4, "RPBE": -10.7}, "limiting saddle, in r²SCAN": {"moving atoms": [{"element": "Ru", "off the straight line": 0.1, "neighbours": {"Si": "1 at 2.29, 1 at 2.38, 1 at 2.71", "Ru": "1 at 2.31, 1 at 2.45, 1 at 2.59, 1 at 2.68, 1 at 2.86"}, "Bader charge": -0.44, "Bader volume": 14.6}, {"element": "Ru", "off the straight line": 0.08, "neighbours": {"Si": "1 at 2.21, 1 at 2.42, 1 at 2.54", "Ru": "2 at 2.30, 1 at 2.49, 1 at 2.63"}, "Bader charge": -0.64, "Bader volume": 14.4}, {"element": "Ru", "off the straight line": 0.07, "neighbours": {"Si": "1 at 2.36, 1 at 2.38, 1 at 2.62, 1 at 2.90", "Ru": "1 at 2.45, 2 at 2.63, 1 at 2.72, 3 at 2.80"}, "Bader charge": -0.36, "Bader volume": 14.5}], "structure": {"elements, in order": "Si32Ru65", "positions": [[-0.5308, -3.0667, 10.4811], [-4.033, -1.0297, 11.8871], [-3.663, -3.0498, 7.9749], [-1.6149, -1.0203, 14.1078], [-1.05, 0.9969, 10.357], [-4.1902, 2.9416, 11.8044], [-3.8762, 1.105, 8.141], [-1.5833, -4.9677, 6.6654], [-1.07, 1.0114, 2.9693], [-4.0618, -5.0313, 11.9071], [-3.7108, 0.9793, 15.5284], [-1.5681, 3.0163, 6.6745], [-1.107, 5.0133, 10.368], [-4.2188, -1.0054, 4.4098], [-3.684, 5.008, 8.0909], [-1.4123, -1.0208, 6.503], [-6.2184, 5.0062, 10.4609], [-9.445, -0.9772, 19.2051], [-8.971, -3.0033, 15.5552], [-6.888, -1.0179, 6.6825], [-6.3638, 0.9857, 10.3852], [-9.4403, 2.9777, 11.8141], [-8.9652, 1.028, 8.0694], [-6.8149, 3.0021, 14.0522], [-6.3783, 0.9781, 17.7908], [-9.4474, -4.9995, 11.8538], [-8.8752, 0.9676, 15.4659], [-6.8846, -4.985, 14.0354], [-6.9972, -2.9975, 9.9287], [-9.4356, -0.9856, 11.8582], [-9.0402, 5.0156, 15.4594], [-6.88, -1.0378, 14.0384], [-5.1078, -0.8239, 9.4421], [-0.0013, 4.9736, 5.3555], [-2.5243, -0.7777, 8.5945], [-2.7295, -3.0211, 13.1505], [-1.5672, -0.9767, 11.7105], [-0.931, -2.9829, 7.9755], [-4.4096, -1.0039, 14.3237], [-5.1899, 2.9391, 9.5552], [-0.0748, 1.0804, 12.6581], [-2.5595, 2.9909, 8.9596], [-2.701, 1.0006, 13.2212], [-3.4442, 0.9512, 10.6001], [-1.7616, 3.0154, 11.5667], [-0.7655, 1.0233, 7.8649], [-4.385, 2.9464, 14.2732], [-5.147, -5.2302, 9.4689], [-0.0785, 0.9784, 5.2564], [-2.5308, -5.0523, 8.9604], [-2.7008, 1.0043, 5.8944], [-3.4872, -7.0032, 10.636], [-1.6795, 3.0313, 4.1798], [-0.8861, -6.9974, 7.8518], [-4.4401, 3.0397, 6.9204], [-5.1923, -0.9541, 16.943], [-0.1385, -2.9937, 5.3388], [-2.5729, 7.0113, 8.9617], [-2.7218, -2.9991, 5.7876], [-3.5415, 4.9828, 10.5781], [-1.7897, -0.9987, 4.1458], [-0.9268, 5.0025, 7.8881], [-4.4761, -0.9857, 6.8402], [-10.4205, -0.9563, 16.9122], [-5.3144, 4.9722, 12.6648], [-7.8055, -0.9894, 16.3908], [-7.9487, 4.9982, 13.2524], [-8.6935, -3.0058, 18.0273], [-7.0075, 7.0048, 11.6193], [-6.1988, -3.0108, 15.443], [-9.6918, 7.0429, 14.2663], [-10.3937, -5.095, 16.8902], [-5.3299, 0.9166, 12.6215], [-7.8106, 2.9894, 8.9702], [-7.9661, 0.9622, 13.164], [-8.7645, 0.9623, 10.5812], [-7.0128, 2.9888, 11.5913], [-6.2457, 1.0151, 7.8445], [-9.6412, 2.9701, 14.2892], [-10.479, 2.9643, 16.9067], [-5.3478, 1.0457, 5.2586], [-7.8426, 3.0016, 16.3119], [-7.9913, -6.9676, 13.1741], [-8.7845, 1.0348, 17.9763], [-7.0206, -4.945, 11.5089], [-6.1814, 0.9618, 15.2104], [-9.6766, -4.9679, 14.3202], [-10.4865, -0.9496, 9.5065], [-5.4386, -2.9846, 12.9824], [-7.8568, -1.0024, 8.92], [-8.0259, -3.0156, 13.2455], [-9.0963, -2.9908, 10.6057], [-6.9859, -1.0985, 11.4852], [-6.0372, -3.0149, 7.8688], [-9.594, -1.0211, 14.3139], [-2.7599, -2.6635, 10.1463], [-4.9463, -3.1047, 10.7421]]}}}, "along c": {"the hops in one period of r²SCAN's route, each in some orientation and sense": [1, 3, 2, 1, 3, 2], "limiting hop": {"r²SCAN": 1, "PBEsol": 2, "RPBE": 2}, "migration barrier, eV": {"r²SCAN": 1.03, "PBEsol": 1.19, "RPBE": 0.99, "spread": "0.20 eV, or 18% of their mean size"}, "form 1 isn't on this route, whose barrier from its own lowest form is, in eV": {"r²SCAN": 0.43, "PBEsol": 0.28, "RPBE": 0.33}, "activation energy, with its formation, eV": {"r²SCAN": 4.57, "PBEsol": 4.82, "RPBE": 4.29, "spread": "0.53 eV, or 12% of their mean size"}, "r²SCAN migration volume": 1.4, "rates": {"r²SCAN unstable mode, i THz": 1.6, "r²SCAN Vineyard prefactor from form 1, in the fixed cell, THz": 19.0, "prefactor with thermal expansion, as used, THz": 39.0, "prefactor in a method with another limiting hop or lowest form, from r²SCAN's vibrations of those, with thermal expansion, as used, THz": {"PBEsol": 33.0, "RPBE": 33.0}, "log10 of the passages over one such saddle each way, per second, over the number of defects in the lowest form": {"100 °C": {"r²SCAN": -0.3, "PBEsol": -2.5, "RPBE": 0.2, "spread": 2.7}, "300 °C": {"r²SCAN": 4.6, "PBEsol": 3.1, "RPBE": 4.8, "spread": 1.7}, "400 °C": {"r²SCAN": 5.9, "PBEsol": 4.6, "RPBE": 6.1, "spread": 1.5}}}, "log10 of the defect's own diffusion coefficient at 300 °C, in cm²/s": {"r²SCAN": -10.7, "PBEsol": -12.0, "RPBE": -10.4}, "limiting saddle, in r²SCAN": {"moving atoms": [{"element": "Ru", "off the straight line": 0.19, "neighbours": {"Ru": "1 at 2.22, 2 at 2.44, 1 at 2.59, 1 at 2.60, 1 at 2.73, 1 at 2.96", "Si": "1 at 2.48, 1 at 2.73, 1 at 2.76, 1 at 2.79"}, "Bader charge": -0.04, "Bader volume": 13.2}, {"element": "Ru", "off the straight line": 0.07, "neighbours": {"Si": "1 at 2.21, 1 at 2.39, 1 at 2.43", "Ru": "1 at 2.22, 1 at 2.31, 1 at 2.66, 1 at 2.68, 1 at 2.77, 1 at 2.80"}, "Bader charge": -0.82, "Bader volume": 14.7}, {"element": "Ru", "off the straight line": 0.06, "neighbours": {"Si": "1 at 2.37, 1 at 2.55, 1 at 2.59, 1 at 2.62, 1 at 2.70", "Ru": "1 at 2.45, 1 at 2.61, 1 at 2.65, 1 at 2.72, 1 at 2.77, 1 at 2.83, 1 at 3.05"}, "Bader charge": -0.32, "Bader volume": 14.2}], "structure": {"elements, in order": "Si32Ru65", "positions": [[-1.0343, -3.0019, 10.3288], [-3.6125, -0.998, 12.2628], [-3.586, -3.0369, 8.1079], [-1.4915, -0.9989, 14.0929], [-1.0457, 1.0086, 10.3212], [-4.2005, 2.9991, 11.7921], [-3.6289, 1.0299, 8.128], [-1.5689, -4.998, 6.6978], [-1.0767, 1.0104, 2.9807], [-4.1855, -4.9761, 11.7823], [-3.7154, 1.0075, 15.5195], [-1.5562, 3.0125, 6.7031], [-1.078, 5.0009, 10.38], [-4.3203, -1.0021, 4.2461], [-3.7026, 5.0098, 8.128], [-1.5117, -0.9931, 6.6342], [-6.3185, 5.0068, 10.3529], [-9.4418, -1.0051, 19.1906], [-8.9666, -2.9874, 15.5313], [-6.8006, -1.0053, 6.6675], [-6.4805, 1.0541, 10.2871], [-9.4591, 3.0079, 11.8304], [-8.9379, 0.9713, 8.1197], [-6.804, 2.9652, 13.9843], [-6.3225, 1.0088, 17.7473], [-9.4626, -5.0051, 11.8325], [-8.9549, 0.9803, 15.5285], [-6.7553, -5.0454, 14.0282], [-6.4726, -3.0484, 10.3095], [-9.9113, -0.9957, 11.7322], [-8.924, 5.0394, 15.5224], [-6.8904, -1.0058, 14.177], [-0.0505, 4.9737, 5.2811], [-2.4818, -0.9638, 8.9158], [-2.6848, -2.9939, 13.2515], [-3.4789, -2.9382, 10.6251], [-1.4812, -0.9935, 11.556], [-0.8745, -2.9856, 7.8678], [-4.4809, -0.9998, 14.3578], [-5.1788, 2.9751, 9.5154], [-0.0468, 1.0353, 12.6734], [-2.5374, 2.9876, 8.9839], [-2.6907, 0.9997, 13.2589], [-3.4891, 0.962, 10.6406], [-1.7634, 2.9616, 11.5803], [-0.8512, 0.9967, 7.8615], [-4.3734, 3.0075, 14.316], [-5.1883, -4.9673, 9.5261], [-0.1348, 1.0847, 5.2881], [-2.5395, -4.9947, 8.9827], [-2.7001, 1.0966, 5.8041], [-3.5058, -6.9887, 10.5779], [-1.7581, 3.0551, 4.1772], [-0.8597, -6.9981, 7.8969], [-4.347, 3.0177, 6.9113], [-5.223, -0.9988, 16.8857], [-0.1318, -3.0743, 5.2887], [-2.5718, 7.0147, 8.9375], [-2.7181, -3.0625, 5.806], [-3.5071, 4.9931, 10.5773], [-1.8332, -0.9954, 4.1954], [-0.8547, 5.0011, 7.8994], [-4.1049, -0.9549, 6.603], [-10.3938, -1.0025, 16.8359], [-5.3391, 4.9862, 12.6211], [-7.8192, -1.0034, 16.3816], [-7.9692, 5.0015, 13.2129], [-8.7685, -3.0099, 17.9929], [-7.0063, 7.0126, 11.5924], [-6.1573, -3.0372, 15.2701], [-9.595, 7.0068, 14.2941], [-10.4462, -4.9918, 16.9194], [-5.3826, 1.0952, 12.6909], [-7.8188, 2.971, 8.9311], [-8.0466, 1.1069, 13.2326], [-8.8769, 0.9858, 10.6151], [-7.0353, 3.0179, 11.5428], [-6.0931, 0.9914, 7.8519], [-9.6604, 3.0295, 14.3457], [-10.4488, 2.9906, 16.9278], [-5.3243, 1.0458, 5.2196], [-7.8278, 3.0156, 16.3454], [-7.9561, -7.0069, 13.2221], [-8.7698, 1.0014, 18.0036], [-7.0428, -5.0166, 11.5563], [-6.1689, 1.0242, 15.2743], [-9.6792, -5.0239, 14.3401], [-10.5094, -1.0009, 9.4633], [-5.3782, -3.0746, 12.6752], [-7.7785, -0.9859, 9.0423], [-8.0234, -3.1418, 13.2538], [-8.8718, -2.9857, 10.6137], [-7.5591, -1.0165, 11.934], [-6.1907, -3.0914, 7.8172], [-9.5836, -1.0066, 14.1963], [-5.0609, -1.1839, 8.842], [-5.4376, -0.9714, 11.0222]]}}}}, "for reference, copper's vacancy, calculated alike": {"migration barrier, eV": {"r²SCAN": 0.81, "PBEsol": 0.82, "RPBE": 0.69}, "activation energy, with its formation, eV": {"r²SCAN": 1.96, "PBEsol": 2.07, "RPBE": 1.68}}, "run_times": ["r²SCAN relaxation of the crystal, and its stresses in each functional, in our DFT code (12 atoms): 157 s on 16 vCPUs (AMD EPYC).", "r²SCAN relaxation in our DFT code, 2 runs (96 to 97 atoms): 36 to 189 s each on 16 vCPUs (AMD EPYC).", "r²SCAN single point, with a search for lower electronic states, in our DFT code (96 atoms): 436 s on 16 vCPUs (AMD EPYC).", "PBEsol single point, with a search for lower electronic states, in our DFT code (96 atoms): 213 s on 16 vCPUs (AMD EPYC).", "RPBE single point, with a search for lower electronic states, in our DFT code (96 atoms): 205 s on 16 vCPUs (AMD EPYC).", "r²SCAN vibrations in our DFT code, 7 runs (96 to 97 atoms): 33 to 1,052 s each on one H200.", "search for forms and paths on a learned potential (97 atoms): 11,297 s on 16 vCPUs (AMD EPYC).", "r²SCAN single points on proposed structures in our DFT code, 5 runs (97 atoms): 7 to 16 s each on one H200.", "r²SCAN relaxation in our DFT code, 5 runs (97 atoms): 10 to 19 s each on one H200.", "r²SCAN climbing-image elastic band in our DFT code, 6 runs (97 atoms): 31 to 46 s each on one H200.", "r²SCAN single point, with a search for lower electronic states, in our DFT code, 10 runs (97 atoms): 21 to 30 s each on one H200.", "PBEsol single point, with a search for lower electronic states, in our DFT code, 10 runs (97 atoms): 13 to 25 s each on one H200.", "RPBE single point, with a search for lower electronic states, in our DFT code, 10 runs (97 atoms): 13 to 25 s each on one H200."]}